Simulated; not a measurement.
{"property": "segregation of a dopant, solute or vacancy to a planar fault", "host": "InAs", "host_structure": "zinc-blende", "fault": "intrinsic stacking fault on (1 1 1)", "guest": "C on a site of As, at a charge of −1", "series": ["Guests on sites of As at the intrinsic stacking fault on (1 1 1) in zinc-blende InAs"], "definition": "A segregation energy is that of the cell with the guest at a site, less that with it at the reference, 13.7 Å from the fault's middle. A negative one means that the fault binds the guest. The cell has a uniform background of opposite charge, and no free carriers. The record is for this charge alone, which needn't be the stable one. The fault is polar: in r²SCAN an electron's potential energy steps by +0.024 eV across it, as the height rises towards the cation face. So a negative guest lies 0.024 eV higher anywhere above the fault, until free carriers screen the step. Its energies are shifted to count from the crystal on the other side, with the repeated cell's own field taken out. Every method takes r²SCAN's step, so they agree more than they otherwise would.", "method": "r²SCAN, with plane waves and PAW, in a fixed periodic cell of 192 sites, in which the faults lie 28 Å apart and the guest 15.0 Å from its images. The learned potential PET-MAD, which knows no charge, relaxed 20 starts, with the guest or its neighbours pushed off each site. r²SCAN relaxed every atom, from each ideal site, shaken and without symmetry. The plane waves faded out smoothly about a cutoff of 390 eV, with Gaussian smearing of 0.01 eV, and energies are taken to zero width. The k-mesh was 2×2×1, shifted off Γ. The DFT code's search for lower electronic states ran on each final structure, and included magnetic ones. HSE06 and PBEsol repeated the main sites as single points on r²SCAN's structures, at 390 and 390 eV. The structures were scaled by 0.996 for PBEsol, which brings the pure host to that functional's own volume. There is no spin–orbit coupling, and no vibration or temperature. Neighbours are listed out to 3.23 Å, or to 1.22 times the nearest one's distance if that is more.", "known_errors": "No segregation energy has been checked against a measurement. Wider or longer cells moved ten guests' energies by 0.003 eV (3%) on average, and at most by 0.019. A search with about three times the starts, and harder shakes, changed one of 32 cases drawn at random by over 0.01 eV: an interstitial H, by 0.08. None of those guests had a lone pair.", "segregation_energy_on_the_site_nearest_the_fault's_middle_eV": {"r2SCAN": 0.043, "HSE06": 0.034, "PBEsol": 0.039}, "agreement": "The methods agree on the sign. They span 0.009, or 23% of their mean size.", "lowest_site_near_the_fault": {"height_ang": -3.98, "segregation_energy_eV": {"r2SCAN": 0.01, "HSE06": 0.007, "PBEsol": 0.01}}, "sites": [{"height_ang": -0.44, "segregation_energy_eV": {"r2SCAN": 0.043, "HSE06": 0.034, "PBEsol": 0.039}, "r2SCAN": {"without_the_guest": {"stacking": "hexagonal", "neighbours_ang": "3 In at 2.647, 1 In at 2.654", "bader_charge_e": -0.86}, "neighbours_ang": "4 In at 2.238", "move_off_the_site_ang": 0.01, "bader_charge_e": -1.36, "gap_on_a_mesh_that_misses_the_band_edges_eV": 1.21}}, {"height_ang": 3.1, "segregation_energy_eV": {"r2SCAN": 0.044, "HSE06": 0.037, "PBEsol": 0.039}, "r2SCAN": {"without_the_guest": {"stacking": "hexagonal", "neighbours_ang": "3 In at 2.645, 1 In at 2.653", "bader_charge_e": -0.85}, "neighbours_ang": "3 In at 2.236, 1 In at 2.241", "move_off_the_site_ang": 0.01, "bader_charge_e": -1.36, "gap_on_a_mesh_that_misses_the_band_edges_eV": 1.2}}, {"height_ang": -3.98, "segregation_energy_eV": {"r2SCAN": 0.01, "HSE06": 0.007, "PBEsol": 0.01}, "r2SCAN": {"without_the_guest": {"stacking": "cubic", "neighbours_ang": "4 In at 2.646", "bader_charge_e": -0.85}, "neighbours_ang": "4 In at 2.236", "move_off_the_site_ang": 0.01, "bader_charge_e": -1.36, "gap_on_a_mesh_that_misses_the_band_edges_eV": 1.23}}, {"height_ang": -11.03, "segregation_energy_eV": {"r2SCAN": 0.0}, "r2SCAN": {"without_the_guest": {"stacking": "cubic", "neighbours_ang": "4 In at 2.645", "bader_charge_e": -0.84}, "neighbours_ang": "4 In at 2.236", "move_off_the_site_ang": 0.0, "bader_charge_e": -1.36, "gap_on_a_mesh_that_misses_the_band_edges_eV": 1.28}}, {"height_ang": 13.68, "role": "the reference", "stands_at_eV": 0.024, "r2SCAN": {"without_the_guest": {"stacking": "cubic", "neighbours_ang": "4 In at 2.645", "bader_charge_e": -0.84}, "neighbours_ang": "4 In at 2.236", "move_off_the_site_ang": 0.0, "bader_charge_e": -1.36, "gap_on_a_mesh_that_misses_the_band_edges_eV": 1.27}}], "clean_fault_r2SCAN": {"energy_mJ_per_m2": 29.0, "expansion_along_the_normal_ang": 0.019, "volume_for_each_site_ang3": 28.52}, "perfect_crystal_r2SCAN": {"space_group": "F-43m (216)", "unstrained_cell_to_which_the_indices_refer": {"a_ang": 6.109, "b_ang": 6.109, "c_ang": 6.109, "alpha": 90.0, "beta": 90.0, "gamma": 90.0}, "bulk_modulus_at_fixed_shape_and_sites_GPa": 57, "unstrained_gap_eV": 0.09}, "structures_r2SCAN": {"about": "The atoms are those nearest the guest, in Å from it, with z along the fault's normal.", "cell_ang": [[12.959, -7.482, 0.0], [0.0, 14.964, 0.0], [0.0, 0.0, 28.236]], "at_a_height_of_-0.44_ang": ["C 0.000 0.000 0.000", "In 1.826 1.054 0.744", "In 0.000 -2.109 0.744", "In -1.827 1.054 0.744", "In 0.000 0.000 -2.240", "As -2.112 1.220 3.439", "As 0.001 -2.439 3.439", "As 2.114 1.220 3.439", "As 2.122 3.646 0.009", "As 4.219 0.015 0.009", "As -2.097 -3.661 0.009", "As 2.097 -3.661 0.010", "As -4.219 0.015 0.010", "As -2.123 3.647 0.010", "As 2.093 1.208 -3.460", "As 0.000 -2.417 -3.460", "As -2.094 1.209 -3.460", "In 0.001 0.001 4.450"], "at_the_reference": ["C 0.000 0.000 0.000", "In 0.000 0.001 -2.235", "In -1.827 -1.055 0.740", "In 0.001 2.111 0.739", "In 1.829 -1.055 0.740", "As 2.092 1.209 -3.445", "As 0.000 -2.415 -3.445", "As -2.092 1.209 -3.445", "As 0.001 2.451 3.422", "As -2.122 -1.227 3.423", "As 2.124 -1.226 3.423", "As 2.096 3.664 0.017", "As 4.221 -0.017 0.018", "As -2.125 -3.647 0.018", "As -4.221 -0.017 0.017", "As -2.096 3.663 0.017", "As 2.125 -3.648 0.018"]}, "run_times": ["r²SCAN relaxation of the perfect crystal, in the DFT code (2 atoms): 10 s on 8 vCPUs (AMD EPYC).", "r²SCAN relaxation of a fault, with single points of it and of the perfect crystal, in the DFT code, 2 runs (16 to 28 atoms): 69 to 194 s each on 16 vCPUs (AMD EPYC).", "a search of a guest's sites and forms on the learned potential PET-MAD (192 atoms): 70 s on 16 vCPUs (Intel Xeon).", "r²SCAN runs of the wide cell without a guest, in the DFT code, 2 runs (192 atoms): 57 to 313 s each on 16 vCPUs (AMD EPYC).", "r²SCAN relaxation and single point of a guest at one site, in the DFT code, 5 runs (192 atoms): 837 to 1,232 s each on 16 vCPUs (AMD EPYC).", "HSE06 single points on r²SCAN's structures, in the DFT code (192 atoms): 149 s on one H100.", "PBEsol search for the perfect crystal's volume, in the DFT code (2 atoms): 4 s on 8 vCPUs (AMD EPYC).", "PBEsol single points on r²SCAN's structures, in the DFT code, 4 runs (192 atoms): 468 to 704 s each on 16 vCPUs (AMD EPYC)."]}